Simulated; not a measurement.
{"formula": "GaSbS3", "space_group": "Pnma", "property": "orbital make-up of the electronic states", "method": {"name": "r²SCAN+rVV10, with Löwdin's projections of the states", "program": "our DFT code", "known_error": "In our tests on 61 crystals, our DFT code and VASP agreed within 0.05 eV on a centre and 1 point on a share nine times in ten, but another choice of orbitals often changes a share by 10 to 60% of itself, and typically moves a centre by 0.1 eV, or by 0.3 for an early metal's d and 0.7 for a metal's p."}, "notes": ["Our DFT code projects the states on free atoms' orbitals, made orthogonal by Löwdin's method, and our own script averages over energy, so counts and shares are approximate.", "A shell's centre is the mean energy of the middle 80% of its filled states, over all its element's atoms, and its marks are the means around their 10% and 90% points. Its count includes its share of the bonds, so a formally empty shell has one too.", "Energies are from the valence-band top, and states are counted down to −17 eV. A shell may have gaps between its marks, so its centre is a mean and needn't be a level. Weight in a distant band can pull a mark far out, and the centre too.", "The shares of the highest filled and the lowest empty state are means over any states that are degenerate with them. Those within 0.3 eV can differ, since a flatter band nearby can outweigh that state.", "The rest of the states lies in shells that aren't named, such as most elements' outer s, or in no orbital, as between the atoms.", "These states are calculated without spin–orbit coupling, which would split Sb 5p.", "The remaining notes are on the crystal's structure and ground state.", "The gap in r²SCAN+rVV10 is typically 20 to 30% too narrow, by our tests."], "values": {"filled_shells": {"Ga 4s": {"electrons_per_atom": 1.0, "centre_eV": -7.35, "lower_mark_eV": -13.8, "upper_mark_eV": -3.9}, "Ga 4p": {"electrons_per_atom": 1.7, "centre_eV": null, "lower_mark_eV": null, "upper_mark_eV": -1.8}, "Sb 5s": {"electrons_per_atom": 1.9, "centre_eV": -7.75, "lower_mark_eV": -12.8, "upper_mark_eV": -0.9}, "Sb 5p": {"electrons_per_atom": 2.4, "centre_eV": null, "lower_mark_eV": null, "upper_mark_eV": -1.2}, "S 3p": {"electrons_per_atom": 4.6, "centre_eV": -2.54, "lower_mark_eV": -5.8, "upper_mark_eV": -0.6}}, "shares_within_0.3_eV_of_the_valence_band_top_percent": {"S 3p": 77, "Sb 5s": 12, "Sb 5p": 7, "Ga 4p": 1, "the rest": 3}, "shares_within_0.3_eV_of_the_conduction_band_bottom_percent": {"S 3p": 38, "Sb 5p": 24, "Ga 4s": 19, "Sb 5s": 6, "Ga 4p": 5, "the rest": 8}, "shares_of_the_highest_filled_state_percent": {"S 3p": 80, "Sb 5s": 13, "Sb 5p": 5, "Ga 4p": 1, "the rest": 2}, "shares_of_the_lowest_empty_state_percent": {"S 3p": 37, "Sb 5p": 27, "Ga 4s": 14, "Sb 5s": 8, "Ga 4p": 6, "the rest": 8}}, "structure": {"cell": {"a": 9.093, "b": 3.841, "c": 13.016}, "sites": [["Ga", "4c", 0.0933, 0.25, 0.0738], ["Sb", "4c", 0.0237, 0.25, 0.6284], ["S", "4c", 0.0529, 0.25, 0.8974], ["S", "4c", 0.148, 0.25, 0.462], ["S", "4c", 0.277, 0.25, 0.1863]], "relaxed_in": "r²SCAN+rVV10", "starting_structure": "a guess, made by putting other elements into another crystal's structure, and relaxing or resizing it with learned potentials"}, "ground_state": {"method": "r²SCAN+rVV10", "program": "our DFT code", "energy_above_hull_meV_per_atom": 33, "magnetic_order": "none"}, "notes_on_the_results": {"notes": ["Part of Ga 4p lies far down, among the s bands, which pull its lower mark down to −13.4 eV, and can pull its centre too, which comes out at −6.52 eV, so neither is given as a value.", "Part of Sb 5p lies far down, among the s bands, which pull its lower mark down to −11.7 eV, and can pull its centre too, which comes out at −4.02 eV, so neither is given as a value."]}, "run_times": {"this_property": ["Our DFT code, r²SCAN+rVV10 single point with density of states (20 atoms, 63 k-points, 450-point k-mesh for the density of states): 36 s on 16 vCPUs (AMD EPYC)."]}}